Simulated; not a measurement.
{"material": "R-3m Ba₃V₂O₈(01-12) on P-4m2 AlInP₂(100) [zincblende (110)]", "family": "junctions of semiconductors and insulators", "design": {"substrate": "AlInP2", "film": "Ba3V2O8", "fit": 1}, "method": "One abrupt interface between two stoichiometric slabs in vacuum, at 0 K, with the film strained to the substrate. Indices are on the axes of each space group's standard setting. Each crystal was relaxed beforehand in r²SCAN+rVV10 in VASP. The learned potential PET-MAD ranked its faces and endings, and with D3 chose the arrangement, and but for magnetic metals and some other magnets set the film's thinning and inner displacements and each slab's far face, which DFT holds as they are. r²SCAN+rVV10 in our DFT code (PAW, 480 eV, dipole correction) relaxed up to 6 Å on each side of the interface, and the same atoms of each slab alone, for up to three pairs of endings. The values are those of the pair with the highest work of separation less the cost of its two cuts, which is the potential's less what the bare slabs gain in DFT. Band edges are those of the unstrained bulk crystals in HSE06, plus any spin–orbit shift from r²SCAN in VASP, lined up by the atoms' potentials in each slab's middle, and followed to the interface along any field there.", "check_against_measurements": {"summary": "The valence offsets were compared with published measurements on 103 pairs, whatever face was measured, and the conduction offsets on 40, many of them derived from measured gaps. They were 0.91 and 0.93 eV off (root mean square). Half of the valence offsets were within 0.38 eV, but 19 missed by over 1 eV, and the worst by 3.9 eV. Sorted afterwards, those with a face that is said to be made neutral by a partly filled plane, or with a warning of a field, did no better than predicting no change, and those with a gap of over 6 eV were about 1.2 eV off. The work and the dipole are unchecked. About a fifth of the library was added after this comparison: most of its magnets, ordered alloys and semimetals, every crystal of over 24 atoms, and those with Pr, Nd or a noble gas.", "properties": {"valence offset": {"bar": "missed, with a mean error in a change of 0.92 eV, against a bar of 0.35 and 1.76 for predicting no change", "least_change_taken_as_resolved": "0.95 eV"}, "conduction offset": {"bar": "missed, with a mean error in a change of 0.70 eV, against a bar of 0.35 and 1.42 for predicting no change", "least_change_taken_as_resolved": "0.95 eV"}}}, "known_limit": "Our DFT code often warns that a k-mesh, which is shifted off Γ, lacks the crystal's symmetry. For 107 bulk crystals with that warning, the HSE06 gaps were within 0.1 eV of VASP's. Its effect on the slabs is untested.", "warnings": ["Under this face, AlInP₂'s ordered cell has planes with unlike shares of In and Al, where a random alloy's are alike. So its bare levels and the values belong to this ordering and ending, and needn't be the alloy's.", "AlInP₂ is a small ordered cell, which stands for a crystal whose mixed atoms are usually disordered. Its gap and band edges may differ from a random one's by a few tenths of an eV.", "Nothing tests how far the two crystals would react in time, or whether this interface could be grown. Other faces, endings or oxygen contents can give very different values."], "substrate": {"formula": "AlInP2", "space_group": "P-4m2", "lattice_lengths_A": [4.0, 4.0, 5.688], "face": "(100)", "cells_in_the_ending": 1, "outer_planes_before_relaxing": "AlP, InP at 2.0 Å", "on_the_relaxed_bare_face": "each element's outermost atom lies at a depth of 0.0 Å for P, 0.7 Å for Al and 2.1 Å for In", "hse06_gap_eV": 2.19, "r2scan_rvv10_gap_without_spin_orbit_coupling_eV": 1.84, "spin_orbit_coupling_included": true, "bare_ionisation_energy_eV": 5.96, "bare_electron_affinity_eV": 3.77}, "film": {"formula": "Ba3V2O8", "space_group": "R-3m", "lattice_lengths_A": [5.751, 5.751, 21.286], "face": "(01-12)", "cells_in_the_ending": 1, "outer_planes_before_relaxing": "BaO, O at 0.5 Å, V at 1.2 Å, BaO₄ at 2.1 Å", "on_the_relaxed_bare_face": "each element's outermost atom lies at a depth of 0.0 Å for O, 0.5 Å for Ba and 1.3 Å for V", "note": "The lattice lengths are the unstrained crystal's, and the bare levels the strained film's.", "hse06_gap_eV": 5.34, "r2scan_rvv10_gap_without_spin_orbit_coupling_eV": 4.16, "spin_orbit_coupling_included": true, "bare_ionisation_energy_eV": 6.81, "bare_electron_affinity_eV": 1.47}, "fit": "1 cell of Ba₃V₂O₈(01-12) on 2 of AlInP₂(100), with [2-1-10] along [001], in 45.5 Å² and 92 atoms; the film is strained by +2.1% and −1.1% in the plane and −0.3% along its normal", "values": {"valence_offset_eV": -3.3, "conduction_offset_eV": -0.14, "work_of_separation_J_per_m2": 1.32, "shortest_distance_across_A": 1.84, "interface_dipole_eV": -2.44, "alignment": "between types I and II, as the two conduction edges are nearly level"}, "standard_errors": {}, "definitions": {"valence_offset_eV": "The film's valence edge less the substrate's.", "conduction_offset_eV": "The film's conduction edge less the substrate's.", "work_of_separation_J_per_m2": "The energy to part the interface into two relaxed slabs, with the film still strained.", "shortest_distance_across_A": "The shortest distance between an atom of the substrate and one of the film.", "interface_dipole_eV": "How far joining raises the film's levels against the substrate's, from where a common vacuum level puts them."}, "search": ["the learned potential PET-MAD, with D3's dispersion, relaxed 32 placings of 2 pairs of endings, and has a work of separation of 1.38 J/m² for this one", "AlInP₂ ends, before relaxing and in one cell of its face, in AlP, InP at 2.0 Å", "Ba₃V₂O₈ ends, before relaxing and in one cell of its face, in BaO, O at 0.5 Å, V at 1.2 Å, BaO₄ at 2.1 Å", "AlInP₂'s indices are on its ordered cell's axes, and its (100) is the (110) face of its parent zincblende"], "other_endings": ["in the same DFT with AlInP₂ ending in InP, AlP at 2.0 Å, which ranks 0.37 J/m² behind: valence offset −3.02 eV, conduction offset +0.14 eV, dipole −1.98 eV and work of separation 0.96 J/m², with a bare ionisation energy of 5.78 eV for AlInP₂ and O–In nearest across (its joined cell's furthest atom, of In, moved 0.38 Å)"], "bonding": "shortest distance across 1.84 Å (O–Al, the film's atom first); contacts within 1.17 times their covalent radii and 0.7 Å of both atoms' shortest: O–Al 4.4 per nm² at 1.84–1.86 Å, Ba–P 4.4 per nm² at 3.03–3.10 Å", "structure": {"cell_A": [[0.0, 5.688, 0.0], [-7.999, 0.0, 0.0], [0.0, 0.0, 50.4]], "symbols": "In P Al P In P Al P In P Al P In P Al P In P Al P In P Al P In P Al P In P Al P In P Al P In P Al P O Ba O V O O Ba O O V O Ba O O Ba O V O O Ba O O V O Ba O O Ba O V O O Ba O O V O Ba O O Ba O V O O Ba O O V O Ba O", "substrate_atoms": 40, "positions_from_the_learned_potential_A": [[-4.01, 5.27, 7.09], [-2.0, 3.94, 6.51], [-2.0, 2.82, 8.6], [-4.0, 1.53, 8.65], [-4.0, 5.67, 10.69], [-2.0, 4.11, 10.64], [-2.0, 2.84, 12.65], [-4.0, 1.55, 12.65], [-4.0, 0.0, 14.65], [-2.0, 4.14, 14.65], [-2.0, 2.84, 16.65], [-4.0, 1.55, 16.65], [-4.0, 0.0, 18.65], [-2.0, 4.14, 18.65], [-1.98, 2.84, 20.65], [-4.0, 1.57, 20.62], [-4.04, 5.62, 22.56], [-1.97, 4.19, 22.6], [-2.13, 2.72, 24.43], [-4.06, 1.33, 24.58], [-0.01, 5.27, 7.09], [-6.0, 3.94, 6.51], [-6.0, 2.82, 8.6], [-0.0, 1.53, 8.65], [-8.0, 5.67, 10.69], [-6.0, 4.11, 10.64], [-6.0, 2.84, 12.65], [0.0, 1.55, 12.65], [0.0, 0.0, 14.65], [-6.0, 4.14, 14.65], [-6.0, 2.84, 16.65], [0.0, 1.55, 16.65], [0.0, 0.0, 18.65], [-6.0, 4.14, 18.65], [-6.02, 2.84, 20.67], [-0.0, 1.52, 20.66], [-7.96, 0.08, 22.77], [-6.03, 4.12, 22.66], [-5.92, 2.76, 24.64], [-7.98, 1.62, 24.76], [-7.79, 0.35, 43.89], [-0.51, 3.15, 43.33], [-5.08, 0.33, 43.09], [-6.68, 0.32, 42.61], [-2.18, 4.55, 41.81], [-2.17, 1.77, 41.82], [-4.53, 3.16, 41.6], [-6.94, 1.75, 41.63], [-6.94, 4.57, 41.65], [-2.39, 0.32, 40.93], [-3.92, 0.33, 40.18], [-0.59, 3.16, 39.82], [-1.19, 0.33, 39.7], [-5.75, 3.16, 39.26], [-6.35, 0.32, 39.12], [-2.99, 3.18, 38.76], [-4.53, 3.17, 38.05], [-0.0, 1.76, 37.37], [-0.06, 4.51, 37.39], [-2.37, 0.32, 37.21], [-4.73, 4.56, 37.06], [-4.7, 1.8, 37.03], [-0.21, 3.15, 36.38], [-1.76, 3.18, 35.66], [-6.42, 0.32, 35.36], [-7.0, 3.12, 35.17], [-3.59, 0.36, 34.76], [-4.17, 3.15, 34.57], [-0.84, 0.28, 34.28], [-2.37, 0.33, 33.55], [-5.85, 4.6, 32.87], [-5.9, 1.67, 32.9], [-0.21, 3.17, 32.71], [-2.58, 1.72, 32.56], [-2.54, 4.65, 32.54], [-6.06, 0.3, 31.88], [-7.63, 0.28, 31.22], [-4.28, 3.16, 30.85], [-4.87, 0.33, 30.62], [-1.45, 3.18, 30.3], [-1.99, 0.31, 30.2], [-6.64, 3.12, 29.77], [-0.22, 3.13, 29.1], [-3.87, 1.85, 28.04], [-3.83, 4.51, 28.21], [-6.16, 0.3, 28.16], [-0.39, 4.56, 28.18], [-0.45, 1.67, 28.27], [-3.97, 3.25, 27.1], [-5.51, 3.5, 26.27], [-1.97, 0.26, 26.68], [-2.56, 3.46, 26.05]], "relaxed_positions_A": [[-4.01, 5.27, 7.09], [-2.0, 3.94, 6.51], [-2.0, 2.82, 8.6], [-4.0, 1.53, 8.65], [-4.0, 5.67, 10.69], [-2.0, 4.11, 10.64], [-2.0, 2.84, 12.65], [-4.0, 1.55, 12.65], [-4.0, 0.0, 14.65], [-2.0, 4.14, 14.65], [-2.0, 2.84, 16.65], [-4.0, 1.55, 16.65], [-4.0, 0.0, 18.65], [-2.0, 4.14, 18.65], [-1.97, 2.85, 20.65], [-4.0, 1.57, 20.64], [-4.04, 5.63, 22.56], [-1.97, 4.19, 22.63], [-2.12, 2.71, 24.44], [-4.07, 1.31, 24.64], [-0.01, 5.27, 7.09], [-6.0, 3.94, 6.51], [-6.0, 2.82, 8.6], [-0.0, 1.53, 8.65], [-8.0, 5.67, 10.69], [-6.0, 4.11, 10.64], [-6.0, 2.84, 12.65], [0.0, 1.55, 12.65], [0.0, 0.0, 14.65], [-6.0, 4.14, 14.65], [-6.0, 2.84, 16.65], [0.0, 1.55, 16.65], [0.0, 0.0, 18.65], [-6.0, 4.14, 18.65], [-6.02, 2.84, 20.66], [0.0, 1.52, 20.67], [-7.95, 0.08, 22.77], [-6.03, 4.12, 22.68], [-5.9, 2.78, 24.65], [-7.95, 1.62, 24.8], [-7.82, 0.33, 43.85], [-0.54, 3.13, 43.29], [-5.12, 0.31, 43.05], [-6.71, 0.3, 42.57], [-2.21, 4.53, 41.77], [-2.21, 1.74, 41.78], [-4.56, 3.13, 41.56], [-6.97, 1.73, 41.59], [-6.97, 4.54, 41.61], [-2.42, 0.3, 40.89], [-3.95, 0.3, 40.14], [-0.62, 3.14, 39.78], [-1.22, 0.3, 39.66], [-5.78, 3.13, 39.21], [-6.38, 0.29, 39.07], [-3.02, 3.16, 38.72], [-4.56, 3.15, 38.0], [-0.03, 1.73, 37.33], [-0.09, 4.49, 37.35], [-2.4, 0.3, 37.17], [-4.76, 4.54, 37.02], [-4.73, 1.78, 36.99], [-0.25, 3.12, 36.34], [-1.79, 3.15, 35.61], [-6.45, 0.3, 35.32], [-7.03, 3.1, 35.13], [-3.62, 0.34, 34.72], [-4.2, 3.13, 34.53], [-0.87, 0.26, 34.24], [-2.41, 0.31, 33.51], [-5.88, 4.58, 32.83], [-5.93, 1.65, 32.86], [-0.25, 3.14, 32.67], [-2.61, 1.7, 32.52], [-2.57, 4.62, 32.5], [-6.09, 0.28, 31.84], [-7.67, 0.25, 31.23], [-4.3, 3.13, 30.77], [-4.91, 0.31, 30.58], [-1.51, 3.16, 30.26], [-2.02, 0.28, 30.12], [-6.71, 3.1, 29.85], [-0.24, 3.11, 29.1], [-3.86, 1.84, 28.08], [-3.8, 4.5, 28.23], [-6.14, 0.27, 28.02], [-0.38, 4.52, 28.16], [-0.45, 1.64, 28.27], [-3.94, 3.23, 27.11], [-5.49, 3.52, 26.31], [-1.94, 0.23, 26.62], [-2.53, 3.44, 26.08]], "largest_force_eV_per_A": 0.076}, "run_times": ["structure search with the learned potential PET-MAD and D3 (92 atoms): 287 s on 16 vCPUs (AMD EPYC).", "r²SCAN+rVV10 potentials and edges of a bulk crystal in our DFT code, 2 runs (4 to 13 atoms): 5 to 6 s each on 16 vCPUs (AMD EPYC).", "HSE06 band edges of a bulk crystal in our DFT code, 2 runs (4 to 13 atoms): 7 to 21 s each on 16 vCPUs (AMD EPYC).", "r²SCAN+rVV10 relaxation of a slab in our DFT code, 5 runs (40 to 92 atoms): 29 to 369 s each on 16 vCPUs (Intel Xeon).", "r²SCAN+rVV10 single point of a slab in our DFT code, 5 runs (40 to 92 atoms): 23 to 102 s each on 16 vCPUs (AMD EPYC, Intel Xeon)."]}